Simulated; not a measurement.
{"material": "Fddd TiGe₂(001) on Pbca PdSe₂(001)", "family": "metals on semiconductors and insulators", "design": {"substrate": "PdSe2", "film": "TiGe2", "fit": 1}, "method": "One abrupt interface between two stoichiometric slabs in vacuum, at 0 K, with the film strained to the substrate. Indices are on the axes of each space group's standard setting. Each crystal was relaxed beforehand in r²SCAN+rVV10 in VASP. The learned potential PET-MAD ranked its faces and endings, and with D3 chose the arrangement, and but for magnetic metals and some other magnets set the film's thinning and inner displacements and each slab's far face, which DFT holds as they are. r²SCAN+rVV10 in our DFT code (PAW, 480 eV, dipole correction) relaxed up to 6 Å on each side of the interface, and the same atoms of each slab alone, for up to three pairs of endings. The values are those of the pair with the highest work of separation less the cost of its two cuts, which is the potential's less what the bare slabs gain in DFT. Band edges are those of the unstrained bulk crystals in HSE06, plus any spin–orbit shift, lined up by the atoms' potentials in each slab's middle, and followed to the interface along any field there. The spin–orbit shifts of PdSe₂ are HSE06's own, on that build. They're how far the whole zone's edges move, against the mean potential, when the coupling is turned on.", "check_against_measurements": {"summary": "The barriers were compared with published measurements on 249 pairs, whatever face was measured and with a pair's two barriers related by its measured gap, and were 0.45 eV off for electrons and 0.53 for holes (root mean square), with the largest misses on wide gaps. Their differences between two substrates under one metal beat predicting none, though for electrons only narrowly without the gaps of over 5 eV, but those between two metals on one substrate didn't: they were 0.44 eV off against 0.38, though 70% of those measured at 0.2 eV or more had the right sign. The works were compared with those of 62 pairs, mostly from liquid drops on ceramics or glass and then raised by 28% (the median by which the solid metals' calculated surface energies exceed their liquids' measured surface tensions), and were 0.76 J/m² too high on average, most of all on nitrides, SiC and diamond, and their differences were worse than predicting none (1.04 against 0.54 J/m²). The dipole is unchecked. Where two metals' barriers were calculated to differ by 0.65 eV or more, the measured difference was typically a third of that, so a ranking of metals is the calculation's, and may not hold in real contacts. The 25 electron barriers that were calculated at 0.6 eV or less, with 1.5 eV or more for holes, were 0.5 eV too low on average. About a fifth of the library was added after this comparison: most of its magnets, ordered alloys and semimetals, every crystal of over 24 atoms, and those with Pr, Nd or a noble gas. Eleven electron barriers with those metals, seven of them Cr's, were then 0.77 eV off, or 0.43 without Cr on BN, which was 2.2 eV too low. Three more were stopped unfinished.", "properties": {"electron barrier": {"bar": "missed, with an error in a change of substrate of 0.63 eV, against a bar of 0.40 and 1.31 for predicting no change", "least_change_taken_as_resolved": "0.65 eV"}, "hole barrier": {"bar": "missed, with an error in a change of substrate of 0.80 eV, against a bar of 0.40 and 1.71 for predicting no change", "least_change_taken_as_resolved": "0.8 eV"}}, "failed": {"a barrier's change between two metals on one substrate": "an error of 0.44 eV, against a bar of 0.40 and 0.38 for predicting no change", "work of separation": "an error in a change of 1.04 J/m², against a bar of 0.45 and 0.54 for predicting no change"}}, "known_limit": "Against measurements of liquid metals on crystals with a gap, this method's works of separation did worse than predicting no change. They are those of ideal, clean faces, and can be many times the measured ones, above all on diamond, SiC and nitrides.", "warnings": ["Nothing tests how far the two crystals would react in time, or whether this interface could be grown. Other faces, endings or oxygen contents can give very different values."], "caution": "Some of these results are doubtful; see the notes after them.", "substrate": {"formula": "PdSe2", "space_group": "Pbca", "lattice_lengths_A": [5.777, 5.901, 7.745], "face": "(001)", "cells_in_the_ending": 1, "outer_planes_before_relaxing": "Se₂, Pd₂ at 0.7 Å, Se₂ at 1.4 Å", "on_the_relaxed_bare_face": "each element's outermost atom lies at a depth of 0.0 Å for Se and 0.8 Å for Pd", "hse06_gap_eV": 0.6, "r2scan_rvv10_gap_without_spin_orbit_coupling_eV": 0.07, "spin_orbit_coupling_included": true, "bare_ionisation_energy_eV": 5.09, "bare_electron_affinity_eV": 4.49}, "film": {"formula": "TiGe2", "space_group": "Fddd", "lattice_lengths_A": [5.016, 8.589, 8.74], "face": "(001)", "cells_in_the_ending": 1, "outer_planes_before_relaxing": "TiGe₂, TiGe₂ at 2.2 Å", "on_the_relaxed_bare_face": "each element's outermost atom lies at a depth of 0.0 Å for Ge and 0.4 Å for Ti", "note": "The lattice lengths are the unstrained crystal's, and the bare levels the strained film's.", "bare_work_function_eV": 4.18}, "fit": "5 cells of TiGe₂(001) on 3 of PdSe₂(001), with [010] along [110], in 102.3 Å² and 198 atoms; the film is strained by −0.9% and −4.2% in the plane and +1.6% along its normal", "values": {"electron_barrier_eV": 0.31, "hole_barrier_eV": 0.29, "work_of_separation_J_per_m2": 1.04, "shortest_distance_across_A": 2.48, "interface_dipole_eV": -0.61}, "standard_errors": {"electron_barrier_eV": 0.2, "hole_barrier_eV": 0.2, "interface_dipole_eV": 0.2}, "definitions": {"electron_barrier_eV": "The substrate's conduction edge less the Fermi level.", "hole_barrier_eV": "The Fermi level less the substrate's valence edge.", "work_of_separation_J_per_m2": "The energy to part the interface into two relaxed slabs, with the film still strained.", "shortest_distance_across_A": "The shortest distance between an atom of the substrate and one of the film.", "interface_dipole_eV": "How far joining raises the film's levels against the substrate's, from where a common vacuum level puts them.", "standard_errors": "Rough allowances for tied endings, a field in a slab, charge in r²SCAN's bands or a semimetal's gap on the k-mesh. They aren't statistical, and leave out the method's own error."}, "search": ["the learned potential PET-MAD, with D3's dispersion, relaxed 32 placings, and has a work of separation of 1.09 J/m² for this one", "PdSe₂ ends, before relaxing and in one cell of its face, in Se₂, Pd₂ at 0.7 Å, Se₂ at 1.4 Å", "TiGe₂ ends, before relaxing and in one cell of its face, in TiGe₂, TiGe₂ at 2.2 Å"], "other_endings": [], "bonding": "shortest distance across 2.48 Å (Ge–Pd, the film's atom first); contacts within 1.17 times their covalent radii and 0.7 Å of both atoms' shortest: Ge–Pd 4.9 per nm² at 2.48–2.96 Å, Ti–Se 5.9 per nm² at 2.51–2.74 Å, Ge–Se 3.9 per nm² at 2.56–2.81 Å, Ti–Pd 2.9 per nm² at 2.92–3.15 Å", "structure": {"cell_A": [[5.777, 5.901, 0.0], [-11.554, 5.901, 0.0], [0.0, 0.0, 48.0]], "symbols": "Se Se Pd Pd Se Se Se Se Pd Pd Se Se Se Se Pd Pd Se Se Se Se Pd Pd Se Se Se Se Pd Pd Se Se Se Se Pd Pd Se Se Se Se Pd Pd Se Se Se Se Pd Pd Se Se Se Se Pd Pd Se Se Se Se Pd Pd Se Se Se Se Pd Pd Se Se Se Se Pd Pd Se Se Se Se Pd Pd Se Se Se Se Pd Pd Se Se Se Se Pd Pd Se Se Se Se Pd Pd Se Se Se Se Pd Pd Se Se Se Se Pd Pd Se Se Ti Ge Ge Ti Ge Ge Ti Ge Ge Ti Ge Ge Ti Ge Ge Ti Ge Ge Ti Ge Ge Ti Ge Ge Ti Ge Ge Ti Ge Ge Ti Ge Ge Ti Ge Ge Ti Ge Ge Ti Ge Ge Ti Ge Ge Ti Ge Ge Ti Ge Ge Ti Ge Ge Ti Ge Ge Ti Ge Ge Ti Ge Ge Ti Ge Ge Ti Ge Ge Ti Ge Ge Ti Ge Ge Ti Ge Ge Ti Ge Ge Ti Ge Ge Ti Ge Ge Ti Ge Ge", "substrate_atoms": 108, "positions_from_the_learned_potential_A": [[-6.41, 5.23, 6.99], [-2.25, 8.18, 6.99], [-2.86, 5.94, 7.77], [-5.8, 8.89, 7.78], [-5.13, 6.62, 8.43], [-3.52, 9.57, 8.43], [-2.25, 6.59, 10.8], [-6.42, 3.64, 10.8], [-5.78, 5.9, 11.5], [-2.89, 8.85, 11.5], [-9.31, 5.2, 12.23], [-5.13, 8.15, 12.23], [-6.42, 5.2, 14.66], [-2.24, 8.15, 14.66], [-2.89, 5.9, 15.38], [-5.78, 8.85, 15.38], [-5.13, 6.6, 16.1], [-3.53, 9.55, 16.1], [-2.24, 6.6, 18.53], [-6.42, 3.65, 18.53], [-5.78, 5.9, 19.25], [-2.89, 8.85, 19.25], [-9.31, 5.2, 19.97], [-5.13, 8.15, 19.97], [-6.42, 5.2, 22.4], [-2.24, 8.15, 22.4], [-2.89, 5.9, 23.12], [-5.78, 8.85, 23.12], [-5.13, 6.59, 23.83], [-3.53, 9.53, 23.84], [-2.12, 6.45, 26.15], [-6.35, 3.45, 26.11], [-5.8, 5.7, 26.9], [-2.77, 8.65, 26.88], [-9.37, 4.99, 27.43], [-4.86, 7.83, 27.79], [-6.41, 11.13, 6.99], [-8.03, 8.18, 6.99], [-8.64, 5.94, 7.77], [-0.02, 2.99, 7.78], [0.64, 0.72, 8.43], [2.25, 3.67, 8.43], [-8.02, 6.59, 10.8], [-6.42, 9.54, 10.8], [0.0, 0.0, 11.5], [2.89, 2.95, 11.5], [2.24, 5.2, 12.23], [0.65, 2.25, 12.23], [-6.42, 11.1, 14.66], [-8.02, 8.15, 14.66], [-8.67, 5.9, 15.38], [-0.0, 2.95, 15.38], [0.65, 0.7, 16.1], [2.24, 3.65, 16.1], [-8.02, 6.6, 18.53], [-6.42, 9.55, 18.53], [0.0, 0.0, 19.25], [2.89, 2.95, 19.25], [2.24, 5.2, 19.97], [0.65, 2.25, 19.97], [-6.42, 11.1, 22.4], [-8.02, 8.15, 22.4], [-8.67, 5.9, 23.12], [-0.0, 2.95, 23.12], [0.66, 0.69, 23.81], [2.24, 3.63, 23.82], [-7.98, 6.5, 26.15], [-6.67, 9.52, 25.87], [-5.8, 11.67, 26.64], [-8.57, 8.65, 27.17], [2.61, 4.99, 27.96], [0.5, 2.11, 27.51], [-0.63, 5.23, 6.99], [-2.25, 2.28, 6.99], [2.92, 5.94, 7.77], [-5.8, 2.99, 7.78], [0.64, 6.62, 8.43], [-3.52, 3.67, 8.43], [3.53, 6.59, 10.8], [-0.64, 3.64, 10.8], [-0.0, 5.9, 11.5], [-2.89, 2.95, 11.5], [-3.53, 5.2, 12.23], [0.65, 8.15, 12.23], [-0.65, 5.2, 14.66], [-2.24, 2.25, 14.66], [2.89, 5.9, 15.38], [-5.78, 2.95, 15.38], [0.65, 6.6, 16.1], [-3.53, 3.65, 16.1], [3.53, 6.6, 18.53], [-0.65, 3.65, 18.53], [-0.0, 5.9, 19.25], [-2.89, 2.95, 19.25], [-3.53, 5.2, 19.97], [0.65, 8.15, 19.97], [-0.65, 5.2, 22.4], [-2.24, 2.25, 22.4], [2.89, 5.9, 23.12], [-5.78, 2.95, 23.12], [0.63, 6.59, 23.83], [-3.54, 3.64, 23.82], [3.6, 6.49, 25.82], [-0.56, 3.68, 26.06], [-0.35, 5.51, 27.85], [-2.77, 2.79, 26.71], [-3.59, 5.02, 27.48], [0.82, 7.82, 27.44], [4.3, 6.34, 40.86], [0.37, 2.51, 41.01], [2.45, 4.27, 41.01], [-0.9, 2.8, 38.64], [1.76, 2.04, 38.75], [1.06, 4.75, 38.75], [1.41, 3.39, 36.53], [3.33, 5.38, 36.51], [-0.51, 1.4, 36.52], [0.83, 1.03, 34.31], [0.06, 3.77, 34.34], [2.74, 3.0, 34.35], [4.29, 6.32, 32.16], [0.44, 2.39, 32.09], [2.36, 4.38, 32.14], [3.7, 3.95, 29.97], [1.84, 1.98, 29.95], [0.94, 4.74, 29.9], [-4.94, 3.98, 40.86], [-3.1, 6.05, 41.01], [-1.02, 7.81, 41.01], [-4.37, 6.34, 38.64], [-1.71, 5.58, 38.75], [-2.4, 8.29, 38.75], [-2.06, 6.93, 36.53], [-5.92, 3.02, 36.51], [-3.97, 4.94, 36.52], [-2.63, 4.59, 34.3], [-3.42, 7.34, 34.31], [-0.71, 6.57, 34.32], [-4.92, 4.0, 32.12], [-3.04, 5.98, 32.12], [-1.11, 7.96, 32.08], [0.31, 7.55, 29.93], [-1.67, 5.67, 29.93], [-2.28, 8.32, 29.74], [-0.32, 5.16, 40.86], [1.52, 7.23, 41.01], [-2.17, 3.09, 41.01], [0.25, 7.52, 38.64], [2.91, 6.76, 38.75], [-3.56, 3.57, 38.75], [-3.21, 2.21, 36.53], [-1.29, 4.2, 36.51], [0.65, 6.12, 36.52], [1.98, 5.75, 34.31], [-4.55, 2.63, 34.31], [-1.87, 1.81, 34.33], [-0.31, 5.16, 32.19], [1.6, 7.12, 32.15], [-2.18, 3.19, 32.12], [-0.85, 2.8, 29.76], [2.94, 6.91, 29.93], [-3.46, 3.59, 29.97], [-8.41, 7.52, 40.86], [-6.56, 9.59, 41.01], [-10.26, 5.45, 41.01], [3.72, 3.98, 38.64], [-5.17, 9.12, 38.75], [5.68, 5.93, 38.75], [-5.52, 10.47, 36.53], [-9.38, 6.56, 36.51], [-7.44, 8.48, 36.52], [-6.1, 8.08, 34.3], [4.69, 4.96, 34.34], [-4.17, 10.06, 34.3], [-8.42, 7.52, 32.23], [-6.51, 9.48, 32.18], [-10.38, 5.57, 32.12], [-9.0, 5.16, 29.99], [-5.26, 9.22, 29.88], [5.68, 5.93, 29.84], [-3.79, 8.7, 40.86], [-7.72, 4.87, 41.01], [-5.64, 6.63, 41.01], [-8.99, 5.16, 38.64], [-6.33, 4.4, 38.75], [-7.03, 7.11, 38.75], [-6.68, 5.75, 36.53], [-4.76, 7.74, 36.51], [-2.82, 9.66, 36.52], [-1.47, 9.29, 34.31], [-8.02, 6.11, 34.34], [-5.32, 5.39, 34.3], [-3.78, 8.69, 32.06], [-7.6, 4.75, 32.1], [-5.74, 6.77, 31.99], [-4.33, 6.25, 29.77], [-6.39, 4.48, 29.8], [-7.19, 7.16, 29.83]], "relaxed_positions_A": [[-6.41, 5.23, 6.99], [-2.25, 8.18, 6.99], [-2.86, 5.94, 7.77], [-5.8, 8.89, 7.78], [-5.13, 6.62, 8.43], [-3.52, 9.57, 8.43], [-2.25, 6.59, 10.8], [-6.42, 3.64, 10.8], [-5.78, 5.9, 11.5], [-2.89, 8.85, 11.5], [-9.31, 5.2, 12.23], [-5.13, 8.15, 12.23], [-6.42, 5.2, 14.66], [-2.24, 8.15, 14.66], [-2.89, 5.9, 15.38], [-5.78, 8.85, 15.38], [-5.13, 6.6, 16.1], [-3.53, 9.55, 16.1], [-2.24, 6.6, 18.53], [-6.42, 3.65, 18.53], [-5.78, 5.9, 19.25], [-2.89, 8.85, 19.25], [-9.31, 5.2, 19.97], [-5.13, 8.15, 19.97], [-6.42, 5.2, 22.4], [-2.24, 8.15, 22.4], [-2.89, 5.9, 23.12], [-5.78, 8.85, 23.12], [-5.13, 6.59, 23.85], [-3.53, 9.54, 23.85], [-2.03, 6.44, 26.06], [-6.27, 3.45, 26.1], [-5.73, 5.66, 26.96], [-2.7, 8.62, 26.84], [-9.34, 4.93, 27.44], [-4.79, 7.85, 27.73], [-6.41, 11.13, 6.99], [-8.03, 8.18, 6.99], [-8.64, 5.94, 7.77], [-0.02, 2.99, 7.78], [0.64, 0.72, 8.43], [2.25, 3.67, 8.43], [-8.02, 6.59, 10.8], [-6.42, 9.54, 10.8], [0.0, 0.0, 11.5], [2.89, 2.95, 11.5], [2.24, 5.2, 12.23], [0.65, 2.25, 12.23], [-6.42, 11.1, 14.66], [-8.02, 8.15, 14.66], [-8.67, 5.9, 15.38], [0.0, 2.95, 15.38], [0.65, 0.7, 16.1], [2.24, 3.65, 16.1], [-8.02, 6.6, 18.53], [-6.42, 9.55, 18.53], [0.0, 0.0, 19.25], [2.89, 2.95, 19.25], [2.24, 5.2, 19.97], [0.65, 2.25, 19.97], [-6.42, 11.1, 22.4], [-8.02, 8.15, 22.4], [-8.67, 5.9, 23.12], [0.0, 2.95, 23.12], [0.67, 0.7, 23.82], [2.23, 3.64, 23.83], [-7.91, 6.51, 26.22], [-6.68, 9.48, 25.89], [-5.81, 11.61, 26.73], [-8.33, 8.55, 27.5], [2.64, 4.95, 27.94], [0.49, 2.06, 27.54], [-0.63, 5.23, 6.99], [-2.25, 2.28, 6.99], [2.92, 5.94, 7.77], [-5.8, 2.99, 7.78], [0.64, 6.62, 8.43], [-3.52, 3.67, 8.43], [3.53, 6.59, 10.8], [-0.64, 3.64, 10.8], [0.0, 5.9, 11.5], [-2.89, 2.95, 11.5], [-3.53, 5.2, 12.23], [0.65, 8.15, 12.23], [-0.65, 5.2, 14.66], [-2.24, 2.25, 14.66], [2.89, 5.9, 15.38], [-5.78, 2.95, 15.38], [0.65, 6.6, 16.1], [-3.53, 3.65, 16.1], [3.53, 6.6, 18.53], [-0.65, 3.65, 18.53], [0.0, 5.9, 19.25], [-2.89, 2.95, 19.25], [-3.53, 5.2, 19.97], [0.65, 8.15, 19.97], [-0.65, 5.2, 22.4], [-2.24, 2.25, 22.4], [2.89, 5.9, 23.12], [-5.78, 2.95, 23.12], [0.64, 6.59, 23.84], [-3.54, 3.64, 23.83], [3.64, 6.5, 25.8], [-0.54, 3.63, 26.03], [-0.27, 5.44, 27.85], [-2.72, 2.77, 26.76], [-3.48, 5.03, 27.51], [0.85, 7.78, 27.46], [4.27, 6.37, 40.91], [0.34, 2.54, 41.06], [2.42, 4.3, 41.06], [-0.93, 2.83, 38.69], [1.73, 2.06, 38.8], [1.03, 4.78, 38.8], [1.38, 3.42, 36.58], [3.3, 5.41, 36.56], [-0.53, 1.43, 36.57], [0.8, 1.06, 34.34], [0.03, 3.8, 34.39], [2.72, 3.02, 34.39], [4.26, 6.36, 32.16], [0.4, 2.42, 32.12], [2.32, 4.39, 32.2], [3.67, 4.02, 30.04], [1.8, 2.01, 29.95], [0.96, 4.74, 29.93], [-4.97, 4.01, 40.91], [-3.13, 6.08, 41.06], [-1.04, 7.84, 41.06], [-4.39, 6.37, 38.69], [-1.74, 5.61, 38.8], [-2.43, 8.32, 38.8], [-2.08, 6.96, 36.58], [-5.94, 3.05, 36.56], [-4.0, 4.97, 36.57], [-2.65, 4.62, 34.33], [-3.45, 7.36, 34.33], [-0.74, 6.6, 34.37], [-4.96, 4.01, 32.13], [-3.07, 5.99, 32.1], [-1.15, 7.98, 32.12], [0.26, 7.52, 29.95], [-1.63, 5.62, 29.91], [-2.34, 8.3, 29.76], [-0.35, 5.19, 40.91], [1.49, 7.26, 41.06], [-2.2, 3.12, 41.06], [0.23, 7.55, 38.69], [2.88, 6.79, 38.8], [-3.59, 3.6, 38.8], [-3.24, 2.24, 36.58], [-1.32, 4.23, 36.56], [0.62, 6.15, 36.57], [1.95, 5.78, 34.36], [-4.59, 2.66, 34.36], [-1.89, 1.84, 34.37], [-0.34, 5.19, 32.22], [1.57, 7.16, 32.19], [-2.24, 3.23, 32.14], [-0.91, 2.87, 29.76], [2.88, 6.87, 29.96], [-3.54, 3.62, 29.96], [-8.44, 7.55, 40.91], [-6.59, 9.62, 41.06], [-10.29, 5.48, 41.06], [3.69, 4.01, 38.69], [-5.2, 9.15, 38.8], [5.66, 5.96, 38.8], [-5.55, 10.5, 36.58], [-9.41, 6.59, 36.56], [-7.47, 8.51, 36.57], [-6.13, 8.11, 34.33], [4.66, 4.98, 34.37], [-4.19, 10.1, 34.34], [-8.45, 7.55, 32.23], [-6.53, 9.5, 32.19], [-10.38, 5.6, 32.13], [-9.02, 5.17, 29.98], [-5.27, 9.23, 29.84], [5.62, 5.94, 29.84], [-3.82, 8.73, 40.91], [-7.75, 4.9, 41.06], [-5.67, 6.66, 41.06], [-9.02, 5.19, 38.69], [-6.36, 4.42, 38.8], [-7.05, 7.14, 38.8], [-6.71, 5.78, 36.58], [-4.79, 7.77, 36.56], [-2.85, 9.69, 36.57], [-1.5, 9.33, 34.34], [-8.06, 6.15, 34.37], [-5.34, 5.42, 34.33], [-3.8, 8.73, 32.04], [-7.63, 4.79, 32.13], [-5.77, 6.78, 31.98], [-4.34, 6.24, 29.73], [-6.4, 4.46, 29.82], [-7.26, 7.31, 29.78]], "largest_force_eV_per_A": 0.068}, "notes_on_the_results": {"warnings": ["The Fermi level has reached r²SCAN's own valence band, whose carriers hold it back, so the barriers are less sure. The edges are read just behind the relaxed atoms.", "The comparison with measurements had no search of the whole zone, and took every spin–orbit shift from r²SCAN, so it doesn't test how the edges of PdSe₂ are found here."]}, "run_times": ["structure search with the learned potential PET-MAD and D3 (198 atoms): 432 s on 16 vCPUs (AMD EPYC).", "r²SCAN+rVV10 potentials and edges of a bulk crystal in our DFT code (12 atoms): 7 s on 16 vCPUs (AMD EPYC).", "HSE06 band edges of a bulk crystal in our DFT code (12 atoms): 19 s on 16 vCPUs (AMD EPYC).", "r²SCAN+rVV10 relaxation of a slab in our DFT code, 3 runs (90 to 198 atoms): 118 to 717 s each on 16 vCPUs (AMD EPYC, Intel Xeon).", "r²SCAN+rVV10 single point of a slab in our DFT code (198 atoms): 433 s on 60 vCPUs (AMD EPYC).", "r²SCAN+rVV10 single point of a slab in our DFT code, 2 runs (90 to 108 atoms): 150 to 267 s each on 16 vCPUs (AMD EPYC).", "HSE06 band edges of PdSe₂, at listed points and over the zone, in our DFT code (12 atoms): 21 s on 16 vCPUs (AMD EPYC).", "HSE06 band edges of PdSe₂ over the zone, without and with spin–orbit coupling, each started from r²SCAN, in our DFT code (12 atoms): 339 s on 16 vCPUs (Intel Xeon)."]}